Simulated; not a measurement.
{"material": "P-3m1 GeSb₄Te₇(0001) on P6₃mc ZnS(10-10) [4H polytype]", "family": "junctions of semiconductors and insulators", "design": {"substrate": "ZnS P6_3mc", "film": "GeSb4Te7", "fit": 1}, "method": "Our DFT code. r²SCAN+rVV10 with PAW at 480 eV and a dipole correction, on two stoichiometric slabs that meet at one interface, in vacuum. A metal's slab is about 12 Å thick, and another's about 18 to 22 Å, or less in the densest crystals. The learned potential PET-MAD, with D3, thins the strained film, relaxes each slab's far face, and searches the placings of a few stored endings. It moves a magnetic metal, and some other magnets, only as a whole, and those thin as a usual metal does. For up to three pairs of endings, DFT then relaxes up to 6 Å on each side of the interface, with the rest of the film rigid, and the same atoms of each slab alone. The values are those of the pair with the highest work of separation less the cost of its two cuts, which is the potential's less what the bare slabs gain in DFT. Band edges are the unstrained bulk crystals' in HSE06, plus spin–orbit shifts from r²SCAN in VASP where an element is as heavy as Cu (in a magnet, only with Se, Br, Te or I). They are lined up by the atoms' potentials in each slab's middle, and followed to the interface along any field there. Where a metal's carriers enter r²SCAN's own bands, they are read just behind the relaxed atoms. The crystals were relaxed once beforehand in VASP's r²SCAN+rVV10, and PET-MAD ranked their faces.", "check_against_measurements": {"summary": "The valence offsets were compared with published measurements on 103 pairs, whatever face was measured, and the conduction offsets on 40, many of them derived from measured gaps. They were 0.91 and 0.93 eV off (root mean square). Half of the valence offsets were within 0.38 eV, but 19 missed by over 1 eV, and the worst by 3.9 eV. Sorted afterwards, those with a face that is said to be made neutral by a partly filled plane, or with a warning of a field, did no better than predicting no change, and those with a gap of over 6 eV were about 1.2 eV off. The work and the dipole are unchecked. About a fifth of the library was added after this comparison: most of its magnets, ordered alloys and semimetals, every crystal of over 24 atoms, and those with Pr, Nd or a noble gas.", "properties": {"valence offset": {"bar": "missed, with a mean error in a change of 0.92 eV, against a bar of 0.35 and 1.76 for predicting no change", "least_change_taken_as_resolved": "0.95 eV"}, "conduction offset": {"bar": "missed, with a mean error in a change of 0.70 eV, against a bar of 0.35 and 1.42 for predicting no change", "least_change_taken_as_resolved": "0.95 eV"}}}, "no_result": "The band edges of bulk GeSb₄Te₇ couldn't be calculated, so no DFT was run on the interface. The electrons did not reach self-consistency.", "run_times": ["structure search with the learned potential PET-MAD and D3 (168 atoms): 230 s on 16 vCPUs (Intel Xeon).", "r²SCAN+rVV10 potentials and edges of a bulk crystal in our DFT code, 2 runs (8 to 12 atoms): 7 to 17 s each on 16 vCPUs (AMD EPYC).", "HSE06 band edges of a bulk crystal in our DFT code, 2 runs (8 to 12 atoms): 20 to 36 s each on 16 vCPUs (AMD EPYC, Intel Xeon)."]}